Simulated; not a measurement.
{"material": "P4₂/mnm IrO₂(110) on I4/mmm Sr₃Ti₂O₇(001)", "family": "metals on semiconductors and insulators", "design": {"substrate": "Sr3Ti2O7", "film": "IrO2", "fit": 1}, "method": "One abrupt interface between two stoichiometric slabs in vacuum, at 0 K, with the film strained to the substrate. Indices are on the axes of each space group's standard setting. Each crystal was relaxed beforehand in r²SCAN+rVV10 in VASP. The learned potential PET-MAD ranked its faces and endings, and with D3 chose the arrangement, and but for magnetic metals and some other magnets set the film's thinning and inner displacements and each slab's far face, which DFT holds as they are. r²SCAN+rVV10 in our DFT code (PAW, 480 eV, dipole correction) relaxed up to 6 Å on each side of the interface, and the same atoms of each slab alone, for up to three pairs of endings. The values are those of the pair with the highest work of separation less the cost of its two cuts, which is the potential's less what the bare slabs gain in DFT. Band edges are those of the unstrained bulk crystals in HSE06, plus any spin–orbit shift from r²SCAN in VASP, lined up by the atoms' potentials in each slab's middle, and followed to the interface along any field there.", "check_against_measurements": {"summary": "The barriers were compared with published measurements on 249 pairs, whatever face was measured and with a pair's two barriers related by its measured gap, and were 0.45 eV off for electrons and 0.53 for holes (root mean square), with the largest misses on wide gaps. Their differences between two substrates under one metal beat predicting none, though for electrons only narrowly without the gaps of over 5 eV, but those between two metals on one substrate didn't: they were 0.44 eV off against 0.38, though 70% of those measured at 0.2 eV or more had the right sign. The works were compared with those of 62 pairs, mostly from liquid drops on ceramics or glass and then raised by 28% (the median by which the solid metals' calculated surface energies exceed their liquids' measured surface tensions), and were 0.76 J/m² too high on average, most of all on nitrides, SiC and diamond, and their differences were worse than predicting none (1.04 against 0.54 J/m²). The dipole is unchecked. Where two metals' barriers were calculated to differ by 0.65 eV or more, the measured difference was typically a third of that, so a ranking of metals is the calculation's, and may not hold in real contacts. The 25 electron barriers that were calculated at 0.6 eV or less, with 1.5 eV or more for holes, were 0.5 eV too low on average. About a fifth of the library was added after this comparison: most of its magnets, ordered alloys and semimetals, every crystal of over 24 atoms, and those with Pr, Nd or a noble gas. Eleven electron barriers with those metals, seven of them Cr's, were then 0.77 eV off, or 0.43 without Cr on BN, which was 2.2 eV too low. Three more were stopped unfinished.", "properties": {"electron barrier": {"bar": "missed, with an error in a change of substrate of 0.63 eV, against a bar of 0.40 and 1.31 for predicting no change", "least_change_taken_as_resolved": "0.65 eV"}, "hole barrier": {"bar": "missed, with an error in a change of substrate of 0.80 eV, against a bar of 0.40 and 1.71 for predicting no change", "least_change_taken_as_resolved": "0.8 eV"}}, "failed": {"a barrier's change between two metals on one substrate": "an error of 0.44 eV, against a bar of 0.40 and 0.38 for predicting no change", "work of separation": "an error in a change of 1.04 J/m², against a bar of 0.45 and 0.54 for predicting no change"}}, "known_limit": "Against measurements of liquid metals on crystals with a gap, this method's works of separation did worse than predicting no change. They are those of ideal, clean faces, and can be many times the measured ones, above all on diamond, SiC and nitrides. Our DFT code often warns that a k-mesh, which is shifted off Γ, lacks the crystal's symmetry. For 107 bulk crystals with that warning, the HSE06 gaps were within 0.1 eV of VASP's. Its effect on the slabs is untested.", "warnings": ["Nothing tests how far the two crystals would react in time, or whether this interface could be grown. Other faces, endings or oxygen contents can give very different values."], "caution": "Some of these results are doubtful; see the notes after them.", "substrate": {"formula": "Sr3Ti2O7", "space_group": "I4/mmm", "lattice_lengths_A": [3.896, 3.896, 20.329], "face": "(001)", "cells_in_the_ending": 1, "outer_planes_before_relaxing": "SrO, TiO₂ at 2.0 Å", "on_the_relaxed_bare_face": "each element's outermost atom lies at a depth of 0.0 Å for O, 0.2 Å for Sr and 1.9 Å for Ti", "hse06_gap_eV": 3.45, "r2scan_rvv10_gap_without_spin_orbit_coupling_eV": 2.35, "spin_orbit_coupling_included": true, "bare_ionisation_energy_eV": 4.75, "bare_electron_affinity_eV": 1.3}, "film": {"formula": "IrO2", "space_group": "P4_2/mnm", "lattice_lengths_A": [4.47, 4.47, 3.159], "face": "(110)", "cells_in_the_ending": 1, "outer_planes_before_relaxing": "O, Ir₂O₂ at 1.2 Å, O at 2.4 Å", "on_the_relaxed_bare_face": "each element's outermost atom lies at a depth of 0.0 Å for O and 1.2 Å for Ir", "note": "The lattice lengths are the unstrained crystal's, and the bare levels the strained film's.", "bare_work_function_eV": 6.0}, "fit": "4 cells of IrO₂(110) on 5 of Sr₃Ti₂O₇(001), with [1-1-2] along [2-10], in 75.9 Å² and 216 atoms; the film is strained by −2.5% and −2.6% in the plane and +1.2% along its normal", "values": {"electron_barrier_eV": 1.23, "hole_barrier_eV": 2.23, "work_of_separation_J_per_m2": 1.48, "shortest_distance_across_A": 1.96, "interface_dipole_eV": 3.47}, "standard_errors": {}, "definitions": {"electron_barrier_eV": "The substrate's conduction edge less the Fermi level.", "hole_barrier_eV": "The Fermi level less the substrate's valence edge.", "work_of_separation_J_per_m2": "The energy to part the interface into two relaxed slabs, with the film still strained.", "shortest_distance_across_A": "The shortest distance between an atom of the substrate and one of the film.", "interface_dipole_eV": "How far joining raises the film's levels against the substrate's, from where a common vacuum level puts them."}, "search": ["the learned potential PET-MAD, with D3's dispersion, relaxed 32 placings, and has a work of separation of 1.45 J/m² for this one", "Sr₃Ti₂O₇ ends, before relaxing and in one cell of its face, in SrO, TiO₂ at 2.0 Å", "IrO₂ ends, before relaxing and in one cell of its face, in O, Ir₂O₂ at 1.2 Å, O at 2.4 Å"], "other_endings": [], "bonding": "shortest distance across 1.96 Å (Ir–O, the film's atom first); contacts within 1.17 times their covalent radii and 0.7 Å of both atoms' shortest: Ir–O 2.6 per nm² at 1.96–1.98 Å, O–Sr 11.9 per nm² at 2.43–2.98 Å, Ir–Sr 2.6 per nm² at 3.30–3.32 Å", "structure": {"cell_A": [[3.896, 7.792, 0.0], [-7.792, 3.896, 0.0], [0.0, 0.0, 46.08]], "symbols": "O Sr Ti O O Sr O O O Ti Sr O O Sr Ti O O Sr O O O Ti Sr O O Sr Ti O O Sr O O O Ti Sr O O Sr Ti O O Sr O O O Ti Sr O O Sr Ti O O Sr O O O Ti Sr O O Sr Ti O O Sr O O O Ti Sr O O Sr Ti O O Sr O O O Ti Sr O O Sr Ti O O Sr O O O Ti Sr O O Sr Ti O O Sr O O O Ti Sr O O Sr Ti O O Sr O O O Ti Sr O O Ir Ir O O O O Ir Ir O O O O Ir Ir O O O O Ir Ir O O O O Ir Ir O O O O Ir Ir O O O O Ir Ir O O O O Ir Ir O O O O Ir Ir O O O O Ir Ir O O O O Ir Ir O O O O Ir Ir O O O O Ir Ir O O O O Ir Ir O O O O Ir Ir O O O O Ir Ir O O O", "substrate_atoms": 120, "positions_from_the_learned_potential_A": [[-0.0, 7.79, 7.07], [-1.94, 5.85, 7.27], [-3.89, 3.9, 8.97], [-0.0, 5.84, 9.01], [-1.95, 7.79, 9.01], [-1.94, 5.85, 11.0], [-3.9, 3.89, 10.98], [-3.9, 5.84, 12.92], [-1.95, 3.9, 12.92], [-3.9, 3.9, 12.95], [-1.95, 5.84, 14.72], [-3.9, 3.9, 14.91], [-1.95, 5.84, 17.19], [-3.9, 3.9, 17.38], [-1.95, 5.84, 19.15], [-1.95, 7.79, 19.18], [-0.0, 5.84, 19.18], [-3.85, 3.85, 21.17], [-1.94, 5.84, 21.08], [-1.98, 3.88, 23.04], [-3.95, 5.87, 23.1], [-1.95, 5.85, 23.17], [-3.77, 4.04, 25.11], [-1.98, 5.87, 24.91], [-3.9, 3.89, 7.07], [-1.94, 9.74, 7.27], [-3.89, 7.79, 8.97], [-0.0, 9.74, 9.01], [-5.85, 3.89, 9.01], [-1.94, 9.74, 11.0], [-3.9, 7.79, 10.98], [-3.9, 9.74, 12.92], [-1.95, 7.79, 12.92], [-3.9, 7.79, 12.95], [-1.95, 9.74, 14.72], [-3.9, 7.79, 14.91], [-1.95, 9.74, 17.19], [-3.9, 7.79, 17.38], [-1.95, 9.74, 19.15], [-5.84, 3.9, 19.18], [-0.0, 9.74, 19.18], [-3.75, 7.81, 21.17], [-2.06, 9.81, 21.1], [-1.92, 7.81, 23.0], [-3.93, 9.74, 23.32], [-1.88, 9.74, 23.23], [-3.86, 7.92, 25.19], [-1.62, 9.68, 24.97], [-3.9, 7.79, 7.07], [-5.84, 5.85, 7.27], [-7.79, 3.9, 8.97], [-3.9, 5.84, 9.01], [1.95, 3.89, 9.01], [-5.84, 5.85, 11.0], [3.89, 7.79, 10.98], [0.0, 1.95, 12.92], [-5.84, 3.9, 12.92], [0.0, 0.0, 12.95], [-5.84, 5.84, 14.72], [-7.79, 3.9, 14.91], [-5.84, 5.84, 17.19], [0.0, 0.0, 17.38], [-5.84, 5.84, 19.15], [1.95, 3.9, 19.18], [-3.9, 5.84, 19.18], [3.89, 7.79, 21.17], [-5.93, 5.89, 21.18], [-5.84, 4.0, 23.28], [0.04, 1.97, 23.34], [-5.84, 5.88, 22.97], [3.85, 7.8, 25.04], [-5.32, 6.15, 26.07], [3.89, 7.79, 7.07], [1.96, 5.85, 7.27], [0.01, 3.9, 8.97], [-3.9, 9.74, 9.01], [1.95, 7.79, 9.01], [1.95, 5.85, 11.0], [-0.0, 3.89, 10.98], [0.0, 5.84, 12.92], [-5.84, 7.79, 12.92], [0.0, 3.9, 12.95], [1.95, 5.84, 14.72], [0.0, 3.9, 14.91], [1.95, 5.84, 17.19], [0.0, 3.9, 17.38], [1.95, 5.84, 19.15], [1.95, 7.79, 19.18], [-3.9, 9.74, 19.18], [-0.14, 3.88, 21.17], [2.01, 5.79, 21.18], [-5.83, 7.79, 23.38], [0.06, 5.8, 23.15], [1.95, 5.81, 22.98], [0.04, 3.82, 25.18], [1.55, 5.63, 26.04], [-0.0, 3.89, 7.07], [-1.94, 1.95, 7.27], [0.01, 7.79, 8.97], [-0.0, 1.95, 9.01], [-1.95, 3.89, 9.01], [-1.94, 1.95, 11.0], [-0.0, 7.79, 10.98], [-3.9, 1.95, 12.92], [1.95, 7.79, 12.92], [0.0, 7.79, 12.95], [-1.95, 1.95, 14.72], [0.0, 7.79, 14.91], [-1.95, 1.95, 17.19], [0.0, 7.79, 17.38], [-1.95, 1.95, 19.15], [-1.95, 3.9, 19.18], [-0.0, 1.95, 19.18], [-0.04, 7.84, 21.17], [-1.83, 1.89, 21.1], [1.95, 7.7, 23.25], [-3.89, 1.96, 22.82], [-2.02, 1.96, 23.24], [-0.13, 7.64, 25.14], [-2.28, 1.96, 24.99], [-4.32, 3.47, 39.01], [-1.32, 4.47, 37.75], [-3.76, 2.03, 37.84], [-1.95, 2.63, 37.97], [0.29, 3.38, 37.75], [-4.22, 3.5, 36.56], [-1.5, 4.4, 35.82], [-4.32, 3.46, 34.6], [-0.92, 2.97, 34.6], [0.88, 3.57, 34.66], [-2.71, 2.37, 34.55], [-1.4, 4.43, 33.35], [-4.32, 3.46, 32.63], [-1.41, 4.43, 31.39], [-3.84, 2.0, 31.41], [-2.04, 2.59, 31.39], [0.21, 3.35, 31.39], [-4.34, 3.46, 30.21], [-1.41, 4.43, 29.44], [-4.3, 3.47, 28.26], [-0.91, 2.97, 28.21], [0.89, 3.59, 27.96], [-2.71, 2.37, 28.26], [-1.52, 4.36, 26.97], [0.55, 8.34, 39.01], [-0.34, 1.55, 37.75], [1.11, 6.9, 37.84], [2.92, 7.5, 37.97], [-6.53, 4.35, 37.75], [0.65, 8.37, 36.56], [-0.52, 1.48, 35.82], [0.55, 8.33, 34.6], [-7.74, 3.94, 34.6], [-5.94, 4.54, 34.66], [2.16, 7.24, 34.55], [-0.42, 1.51, 33.35], [0.55, 8.33, 32.63], [-0.43, 1.51, 31.4], [1.04, 6.84, 31.38], [2.83, 7.46, 31.38], [-6.61, 4.33, 31.4], [0.49, 8.3, 30.2], [-0.39, 1.52, 29.47], [0.56, 8.34, 28.26], [-7.72, 3.96, 28.23], [-5.91, 4.53, 28.16], [2.17, 7.27, 28.16], [-0.4, 1.51, 26.96], [1.52, 5.41, 39.01], [-3.27, 10.31, 37.75], [-5.71, 7.88, 37.84], [-3.9, 8.48, 37.97], [-1.66, 9.22, 37.75], [1.63, 5.45, 36.56], [-3.44, 10.25, 35.82], [1.52, 5.41, 34.6], [-2.87, 8.81, 34.6], [-1.07, 9.41, 34.66], [-4.66, 8.22, 34.55], [-3.35, 10.28, 33.35], [1.52, 5.41, 32.63], [-3.35, 10.28, 31.4], [-5.78, 7.84, 31.35], [-3.99, 8.44, 31.38], [-1.74, 9.19, 31.41], [1.53, 5.39, 30.07], [-3.36, 10.28, 29.46], [1.55, 5.44, 28.0], [-2.83, 8.84, 28.2], [-1.04, 9.45, 28.23], [-4.64, 8.21, 27.97], [-3.35, 10.29, 26.97], [-5.3, 6.39, 39.01], [-2.29, 7.39, 37.75], [-4.73, 4.95, 37.84], [-2.92, 5.56, 37.97], [-0.69, 6.3, 37.75], [-5.19, 6.42, 36.56], [-2.47, 7.32, 35.82], [-5.29, 6.38, 34.6], [-1.89, 5.89, 34.6], [-0.1, 6.49, 34.66], [-3.69, 5.29, 34.55], [-2.37, 7.36, 33.35], [-5.3, 6.38, 32.63], [-2.37, 7.36, 31.39], [-4.82, 4.94, 31.38], [-3.02, 5.53, 31.38], [-0.76, 6.26, 31.4], [-5.3, 6.4, 30.07], [-2.34, 7.37, 29.44], [-5.3, 6.36, 28.01], [-1.87, 5.9, 28.17], [-0.07, 6.5, 28.1], [-3.68, 5.31, 28.13], [-2.23, 7.44, 26.96]], "relaxed_positions_A": [[-0.0, 7.79, 7.07], [-1.94, 5.85, 7.27], [-3.89, 3.9, 8.97], [-0.0, 5.84, 9.01], [-1.95, 7.79, 9.01], [-1.94, 5.85, 11.0], [-3.9, 3.89, 10.98], [-3.9, 5.84, 12.92], [-1.95, 3.9, 12.92], [-3.9, 3.9, 12.95], [-1.95, 5.84, 14.72], [-3.9, 3.9, 14.91], [-1.95, 5.84, 17.19], [-3.9, 3.9, 17.38], [-1.95, 5.84, 19.15], [-1.95, 7.79, 19.18], [0.0, 5.84, 19.18], [-3.85, 3.85, 21.16], [-1.94, 5.84, 21.09], [-1.97, 3.88, 23.04], [-3.94, 5.87, 23.1], [-1.94, 5.85, 23.15], [-3.76, 4.02, 25.07], [-1.98, 5.87, 24.91], [-3.9, 3.89, 7.07], [-1.94, 9.74, 7.27], [-3.89, 7.79, 8.97], [-0.0, 9.74, 9.01], [-5.85, 3.89, 9.01], [-1.94, 9.74, 11.0], [-3.9, 7.79, 10.98], [-3.9, 9.74, 12.92], [-1.95, 7.79, 12.92], [-3.9, 7.79, 12.95], [-1.95, 9.74, 14.72], [-3.9, 7.79, 14.91], [-1.95, 9.74, 17.19], [-3.9, 7.79, 17.38], [-1.95, 9.74, 19.15], [-5.84, 3.9, 19.18], [0.0, 9.74, 19.18], [-3.76, 7.81, 21.17], [-2.06, 9.82, 21.1], [-1.92, 7.81, 23.01], [-3.93, 9.74, 23.33], [-1.88, 9.75, 23.23], [-3.85, 7.89, 25.16], [-1.61, 9.7, 24.98], [-3.9, 7.79, 7.07], [-5.84, 5.85, 7.27], [-7.79, 3.9, 8.97], [-3.9, 5.84, 9.01], [1.95, 3.89, 9.01], [-5.84, 5.85, 11.0], [3.89, 7.79, 10.98], [0.0, 1.95, 12.92], [-5.84, 3.9, 12.92], [0.0, 0.0, 12.95], [-5.84, 5.84, 14.72], [-7.79, 3.9, 14.91], [-5.84, 5.84, 17.19], [0.0, 0.0, 17.38], [-5.84, 5.84, 19.15], [1.95, 3.9, 19.18], [-3.9, 5.84, 19.18], [3.89, 7.79, 21.16], [-5.93, 5.89, 21.18], [-5.84, 4.0, 23.28], [0.04, 1.96, 23.34], [-5.84, 5.87, 22.98], [3.85, 7.8, 25.04], [-5.32, 6.14, 26.08], [3.89, 7.79, 7.07], [1.96, 5.85, 7.27], [0.01, 3.9, 8.97], [-3.9, 9.74, 9.01], [1.95, 7.79, 9.01], [1.95, 5.85, 11.0], [-0.0, 3.89, 10.98], [0.0, 5.84, 12.92], [-5.84, 7.79, 12.92], [0.0, 3.9, 12.95], [1.95, 5.84, 14.72], [0.0, 3.9, 14.91], [1.95, 5.84, 17.19], [0.0, 3.9, 17.38], [1.95, 5.84, 19.15], [1.95, 7.79, 19.18], [-3.9, 9.74, 19.18], [-0.14, 3.88, 21.16], [2.01, 5.79, 21.18], [-5.83, 7.79, 23.37], [0.05, 5.8, 23.15], [1.95, 5.81, 22.98], [0.04, 3.83, 25.17], [1.56, 5.63, 26.05], [-0.0, 3.89, 7.07], [-1.94, 1.95, 7.27], [0.01, 7.79, 8.97], [-0.0, 1.95, 9.01], [-1.95, 3.89, 9.01], [-1.94, 1.95, 11.0], [-0.0, 7.79, 10.98], [-3.9, 1.95, 12.92], [1.95, 7.79, 12.92], [0.0, 7.79, 12.95], [-1.95, 1.95, 14.72], [0.0, 7.79, 14.91], [-1.95, 1.95, 17.19], [0.0, 7.79, 17.38], [-1.95, 1.95, 19.15], [-1.95, 3.9, 19.18], [0.0, 1.95, 19.18], [-0.04, 7.85, 21.16], [-1.84, 1.88, 21.1], [1.94, 7.7, 23.24], [-3.89, 1.96, 22.83], [-2.02, 1.95, 23.24], [-0.15, 7.66, 25.11], [-2.28, 1.94, 24.99], [-4.33, 3.47, 39.03], [-1.33, 4.47, 37.76], [-3.77, 2.03, 37.86], [-1.96, 2.64, 37.99], [0.28, 3.38, 37.77], [-4.23, 3.5, 36.57], [-1.5, 4.4, 35.84], [-4.33, 3.46, 34.62], [-0.93, 2.97, 34.62], [0.87, 3.57, 34.68], [-2.72, 2.37, 34.57], [-1.41, 4.44, 33.37], [-4.33, 3.46, 32.65], [-1.42, 4.43, 31.4], [-3.85, 2.0, 31.43], [-2.05, 2.59, 31.39], [0.2, 3.35, 31.41], [-4.35, 3.46, 30.22], [-1.41, 4.44, 29.44], [-4.31, 3.47, 28.28], [-0.91, 2.97, 28.22], [0.89, 3.59, 28.01], [-2.7, 2.37, 28.23], [-1.5, 4.38, 26.97], [0.54, 8.34, 39.03], [-0.35, 1.55, 37.76], [1.1, 6.9, 37.86], [2.91, 7.51, 37.99], [-6.54, 4.35, 37.77], [0.64, 8.37, 36.57], [-0.53, 1.48, 35.84], [0.54, 8.33, 34.62], [-7.75, 3.95, 34.62], [-5.95, 4.55, 34.68], [2.15, 7.24, 34.57], [-0.43, 1.51, 33.37], [0.54, 8.33, 32.65], [-0.44, 1.51, 31.41], [1.03, 6.84, 31.39], [2.82, 7.47, 31.39], [-6.62, 4.33, 31.42], [0.45, 8.29, 30.21], [-0.4, 1.52, 29.47], [0.58, 8.34, 28.28], [-7.71, 3.96, 28.23], [-5.91, 4.54, 28.17], [2.17, 7.27, 28.15], [-0.39, 1.52, 26.98], [1.51, 5.42, 39.03], [-3.28, 10.31, 37.76], [-5.71, 7.88, 37.86], [-3.9, 8.48, 37.99], [-1.67, 9.22, 37.77], [1.62, 5.45, 36.57], [-3.45, 10.25, 35.84], [1.51, 5.41, 34.62], [-2.88, 8.82, 34.62], [-1.08, 9.42, 34.68], [-4.67, 8.22, 34.57], [-3.35, 10.28, 33.37], [1.51, 5.41, 32.65], [-3.36, 10.28, 31.41], [-5.79, 7.84, 31.37], [-4.0, 8.44, 31.4], [-1.75, 9.19, 31.42], [1.51, 5.39, 30.1], [-3.36, 10.28, 29.47], [1.55, 5.43, 28.01], [-2.83, 8.83, 28.21], [-1.04, 9.44, 28.22], [-4.63, 8.21, 28.01], [-3.35, 10.29, 26.98], [-5.3, 6.39, 39.03], [-2.3, 7.39, 37.76], [-4.74, 4.96, 37.86], [-2.93, 5.56, 37.99], [-0.69, 6.3, 37.77], [-5.2, 6.43, 36.57], [-2.48, 7.33, 35.84], [-5.3, 6.39, 34.62], [-1.9, 5.89, 34.62], [-0.1, 6.49, 34.68], [-3.7, 5.3, 34.57], [-2.38, 7.36, 33.37], [-5.31, 6.38, 32.65], [-2.38, 7.36, 31.4], [-4.83, 4.94, 31.4], [-3.02, 5.53, 31.39], [-0.78, 6.26, 31.41], [-5.3, 6.4, 30.1], [-2.35, 7.37, 29.44], [-5.29, 6.37, 28.03], [-1.87, 5.9, 28.19], [-0.06, 6.5, 28.11], [-3.68, 5.3, 28.13], [-2.25, 7.43, 26.97]], "largest_force_eV_per_A": 0.038}, "notes_on_the_results": {"warnings": ["The crystals have begun to react or mix, and the values include that. These atoms have lost at least half of their shortest bonds to their own crystal, and are bonded to the other: 2 O of Sr₃Ti₂O₇ (from Ti to Ir)."]}, "run_times": ["structure search with the learned potential PET-MAD and D3 (216 atoms): 551 s on 16 vCPUs (Intel Xeon).", "r²SCAN+rVV10 potentials and edges of a bulk crystal in our DFT code (12 atoms): 9 s on 16 vCPUs (AMD EPYC).", "HSE06 band edges of a bulk crystal in our DFT code (12 atoms): 14 s on 16 vCPUs (AMD EPYC).", "r²SCAN+rVV10 relaxation of a slab in our DFT code, 3 runs (96 to 216 atoms): 100 to 1,186 s each on 16 vCPUs (Intel Xeon).", "r²SCAN+rVV10 single point of a slab in our DFT code (216 atoms): 516 s on 60 vCPUs (Intel Xeon).", "r²SCAN+rVV10 single point of a slab in our DFT code, 2 runs (96 to 120 atoms): 113 to 307 s each on 16 vCPUs (Intel Xeon)."]}